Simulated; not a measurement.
{"formula": "RaH2SiP4O14", "space_group": "P-1", "property": "Bader charges", "method": {"name": "r²SCAN, with Bader's analysis of the density", "program": "our DFT code", "known_error": "In our tests on over 100 crystals, our DFT code's and VASP's mean charges of an element differed by 0.01 e in the median, and by about 0.3 e at most, in perchlorates, where our DFT code's match a calculation with all the electrons."}, "notes": ["Sites are numbered by element in the order of the structure's list, and are given only where an element's atoms differ by 0.05 e or more.", "A Bader charge is not an oxidation state: in a salt it's usually smaller, and in an alloy it also counts how the atoms share the space.", "Our own script averages the atoms' charges, and gives any maximum of the density on a bond between two like atoms of a non-metal or metalloid to those atoms.", "The values leave out spin–orbit coupling.", "The remaining notes are on the crystal's structure and ground state.", "Nearly all the compounds of Ra from which the hull is built are copies of like elements' compounds, so a missing competing phase is likelier than usual.", "The gap in r²SCAN is typically 20 to 30% too narrow, by our tests."], "values": {"mean_charges_e": {"Ra": 1.77, "H": 0.68, "Si": 3.39, "P": 3.9, "O": -1.58}, "charges_of_unlike_sites_e": {"O1": -1.62, "O2": -1.54, "O3": -1.62, "O4": -1.6, "O5": -1.49, "O6": -1.61, "O7": -1.57}, "mean_basin_volumes_Å3": {"Ra": 29.2, "H": 1.3, "Si": 2.4, "P": 2.8, "O": 15.4}}, "structure": {"cell": {"a": 4.637, "b": 6.625, "c": 9.122, "alpha": 76.3, "beta": 85.4, "gamma": 75.49}, "sites": [["Ra", "1a", 0, 0, 0], ["H", "2i", 0.4642, 0.4495, 0.1741], ["Si", "1b", 0, 0, 0.5], ["P", "2i", 0.0902, 0.5684, 0.7349], ["P", "2i", 0.411, 0.1734, 0.6623], ["O", "2i", 0.0736, 0.2231, 0.3654], ["O", "2i", 0.122, 0.548, 0.1705], ["O", "2i", 0.1485, 0.0794, 0.6447], ["O", "2i", 0.2841, 0.4293, 0.6257], ["O", "2i", 0.3138, 0.6177, 0.8325], ["O", "2i", 0.3545, 0.8503, 0.462], ["O", "2i", 0.4918, 0.9007, 0.1775]], "relaxed_in": "r²SCAN", "starting_structure": "a guess, made by putting other elements into another crystal's structure, with its cell estimated from like compounds, by learned potentials and a fit to DFT's volumes"}, "ground_state": {"method": "r²SCAN", "program": "our DFT code", "energy_above_hull_meV_per_atom": 0, "magnetic_order": "none"}, "run_times": {"this_property": ["Our DFT code, r²SCAN single point with Bader charges (22 atoms, 160 k-points): 25 s on 16 vCPUs (Intel Xeon)."]}}